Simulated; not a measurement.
{"formula": "Zr4MnPd3", "space_group": "P4/mmm", "property": "magnetocrystalline anisotropy and orbital moments", "method": {"name": "r²SCAN with spin–orbit coupling, in the projected form, by second variation, summed by tetrahedra", "program": "dft", "known_error": "On 20 ferromagnetic metals in our tests, given their measured structures and orders, it had the measured easy direction for 16 and the anisotropy constant within a factor of two for 10, but another order can reverse its sign. r²SCAN has no unique form for spins that can tilt. On 60 random magnets with small cells, in the DFT code but with smearing, older PAW data and coarser k-meshes, the spin–orbit part in its multicollinear form, which we trust less, differed from the projected form's by a median of 21%, and had the other sign for 6. In the projected form, second variation came within 10% of self-consistent runs for 56 of the 58 of those that had both."}, "notes": ["The anisotropy is for 0 K, and includes the dipolar energy. We haven't tested the orbital moments against measurements.", "An element's sites are numbered as they come in the structure.", "The remaining notes are on the crystal's structure and ground state.", "r²SCAN can give a metal moments that are too large, or that the real one lacks, and can choose the wrong order."], "values": {"anisotropy_constant_MJ_per_m3": 0.0083, "anisotropy_energy_meV_per_magnetic_atom": 0.0077, "easy_axis": "c", "direction_is_clear_of_the_k_point_error": false, "orbital_moments_μB": {"spins along c": {"Zr1": -0.015, "Zr2": -0.009, "Mn": -0.002}, "spins along a": {"Zr1": -0.011, "Zr2": -0.002, "Mn": 0.003}}}, "structure": {"cell": {"a": 3.232, "c": 14.21}, "sites": [["Zr", "2g", 0, 0, 0.1244], ["Zr", "2g", 0, 0, 0.375], ["Mn", "1c", 0.5, 0.5, 0], ["Pd", "1d", 0.5, 0.5, 0.5], ["Pd", "2h", 0.5, 0.5, 0.2486]], "relaxed_in": "r²SCAN", "starting_structure": "a guess, made by putting other elements into a known structure and scaling its cell"}, "ground_state": {"method": "r²SCAN", "program": "dft", "energy_above_hull_meV_per_atom": 85, "magnetic_order": "antiferromagnetic"}, "notes_on_the_results": {"notes": ["In the calculated order, spins are parallel out to 13.71 Å, and opposed in all of the Mn–Mn pairs at 14.21 Å and in none at 14.45 Å. The real crystal's pattern can be another.", "Spin–orbit coupling is added to the collinear state by second variation. In r²SCAN the spin moments within atomic spheres are Zr1 ±0.47, Zr2 ±0.26, Mn ±3.49 μB. The magnetic atoms are taken to be those of Mn.", "The easy axis comes out as c. Spins at right angles to it, along a, cost 0.0077 meV per magnetic atom more, so K = 0.0083 MJ/m³, to within about 0.0075 from the k-points and how they are summed. K is too near its error, so which direction is easier isn't settled.", "In meV per magnetic atom, the energy along a less that along c is made of +0.110 from spin–orbit coupling in second variation with smearing, −0.008 from removing the smearing and −0.094 from the dipolar fields between the atoms (without a sample's shape). Half the change in each element's spin–orbit energy is Zr +0.160, Mn −0.044, Pd −0.007. That splits what two elements cause together equally between them, and would add up to the first part if second order were exact.", "Orbital moments are means over a site's atoms, projected on orthogonalised (Löwdin) atomic orbitals, in second variation, and positive where parallel to the atom's spin.", "The dipolar part is summed over the spin density of the run without spin–orbit coupling. It leaves out each atom's field on itself, taking an atom to be all the points that lie nearest to it.", "In its projected form, r²SCAN sees the spin density only along the direction that is being tested, so a tilt of the spins away from that direction has no exchange field.", "The finest k-mesh has 1,296 points. The directions' energies are summed on it by tetrahedra, which have no smearing but converge more slowly with the k-mesh. The density, the spin and orbital moments and the elements' shares have a Gaussian smearing of 0.1 eV. The PAW data and the cutoff, of 528 eV, are the defaults of the DFT code."]}, "run_times": {"this_property": ["r²SCAN single point (16 atoms, 162 k-points, spin-polarised): 49 s on 8 vCPUs (Intel Xeon).", "NumPy and SciPy, dipolar sum over the spin density: 9 s on 8 vCPUs (Intel Xeon).", "r²SCAN single point with force-theorem magnetic anisotropy, continued from the converged state, 2 runs (16 atoms, 162 k-points, spin-polarised): 99 s and 5.1 min (1,296-point k-mesh for the non-self-consistent bands) on 8 vCPUs (Intel Xeon).", "Together these used 62 vCPU-minutes."]}}